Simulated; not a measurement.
{"property": "segregation of a dopant, solute or vacancy to a planar fault", "host": "GaP", "host_structure": "zinc-blende", "fault": "intrinsic stacking fault on (1 1 1)", "guest": "interstitial Li, at a charge of +1", "series": ["Interstitials at the intrinsic stacking fault on (1 1 1) in zinc-blende GaP"], "definition": "A segregation energy is that of the cell with the guest at a site, less that with it at the reference, 11.4 Å from the fault's middle. A negative one means that the fault binds the guest. The cell has a uniform background of opposite charge, and no free carriers. The record is for this charge alone, which needn't be the stable one. The fault is polar: in r²SCAN an electron's potential energy steps by −0.003 eV across it, as the height rises towards the cation face. So a positive guest lies 0.003 eV higher anywhere above the fault, until free carriers screen the step. Its energies are shifted to count from the crystal on the other side, with the repeated cell's own field taken out. Every method takes r²SCAN's step, so they agree more than they otherwise would. ", "method": "r²SCAN in VASP 6.6.1, with plane waves and PAW, in a fixed periodic cell of 192 sites, in which the faults lie 25 Å apart and the guest 13.4 Å from its images. The learned potential PET-MAD, which knows no charge, relaxed 31 starts, in the empty spheres and bonds near the fault and far from it. r²SCAN relaxed every atom from 19 starts, among them the potential's lowest forms, shaken and without symmetry. It took the PAW files P, Ga and Li_sv, and our own optimiser moved the atoms. Any Bader charges are critic2's, on VASP's grid, and any moments are within the PAW spheres. The plane waves had a cutoff of 520 eV, with Gaussian smearing of 0.01 eV, and energies are taken to zero width. The k-mesh was 2×2×1, shifted off Γ. Each final structure was run with and without spin, unless it had closed shells and a gap of over 0.4 eV, and the lower state kept. HSE06 and PBEsol repeated the main sites as single points on r²SCAN's structures, at 520 and 520 eV. The structures were scaled by 1.001 for PBEsol, which brings the pure host to that functional's own volume. HSE06 began from r²SCAN's spin, at the one k-point (¼, ¼, ¼) and with a coarser grid for the orbitals, and its energies add r²SCAN's change from those to its own mesh and grid. There is no spin–orbit coupling, and no vibration or temperature. Neighbours are listed out to 2.89 Å, or to 1.22 times the nearest one's distance if that is more. The clean fault's and the perfect crystal's values are from smaller cells, with their own meshes and cutoffs. VASP's warning BRMIX is harmless where it comes from starting a charged cell with neutral atoms' densities.", "known_errors": "No segregation energy has been checked against a measurement. Wider or longer cells moved ten guests' energies by 0.003 eV (3%) on average, and at most by 0.019. A search with about three times the starts, and harder shakes, changed one of 32 cases drawn at random by over 0.01 eV: an interstitial H, by 0.08. None of those guests had a lone pair. Any checks and tests that are quoted were made in another program, our DFT code, on like cells. On 33 cases in semiconductors, the two programs' segregation energies differed on average by 0.005 eV (2%) in r²SCAN and 0.004 (2%) in HSE06, and at most by 0.04 of 1.5 eV.", "segregation_energy_on_the_lowest_site_found_in_the_fault's_own_layers_eV": {"r2SCAN": -0.005, "HSE06": 0.009, "PBEsol": -0.027}, "agreement": "A method is within 0.01 of zero, so the sign is unsure. They span 0.036, or 263% of their mean size.", "lowest_site_near_the_fault": {"height_ang": -4.35, "segregation_energy_eV": {"r2SCAN": -0.011, "HSE06": -0.005, "PBEsol": -0.011}}, "sites": [{"height_ang": -1.52, "segregation_energy_eV": {"r2SCAN": 0.607}, "r2SCAN": {"neighbours_ang": "1 P at 2.206, 1 Ga at 2.247, 2 P at 2.472, 1 P at 2.485, 2 Ga at 2.630, 1 Ga at 2.639", "bader_charge_e": 0.8, "gap_on_a_mesh_that_misses_the_band_edges_eV": 1.99}}, {"height_ang": 1.63, "segregation_energy_eV": {"r2SCAN": -0.005, "HSE06": 0.009, "PBEsol": -0.027}, "r2SCAN": {"neighbours_ang": "1 P at 2.517, 2 P at 2.528, 1 Ga at 2.646, 2 Ga at 2.657, 2 P at 2.994, 2 Ga at 2.998, 1 P at 3.007, 1 Ga at 3.009", "bader_charge_e": 0.9, "gap_on_a_mesh_that_misses_the_band_edges_eV": 1.99}}, {"height_ang": -4.35, "segregation_energy_eV": {"r2SCAN": -0.011, "HSE06": -0.005, "PBEsol": -0.011}, "r2SCAN": {"neighbours_ang": "2 P at 2.396, 2 P at 2.401, 3 Ga at 2.797, 3 Ga at 2.801", "bader_charge_e": 0.9, "gap_on_a_mesh_that_misses_the_band_edges_eV": 2.0}}, {"height_ang": 4.35, "segregation_energy_eV": {"r2SCAN": 0.219}, "r2SCAN": {"neighbours_ang": "2 Ga at 2.503, 2 Ga at 2.511, 1 P at 2.713, 3 P at 2.721, 2 P at 2.728", "bader_charge_e": 0.9, "gap_on_a_mesh_that_misses_the_band_edges_eV": 1.99}}, {"height_ang": 5.14, "segregation_energy_eV": {"r2SCAN": -0.004}, "r2SCAN": {"neighbours_ang": "2 P at 2.396, 1 P at 2.400, 1 P at 2.406, 2 Ga at 2.790, 2 Ga at 2.797, 2 Ga at 2.804", "bader_charge_e": 0.9, "gap_on_a_mesh_that_misses_the_band_edges_eV": 2.0}}, {"height_ang": -10.66, "segregation_energy_eV": {"r2SCAN": 0.001}, "r2SCAN": {"neighbours_ang": "2 P at 2.393, 2 P at 2.404, 2 Ga at 2.792, 3 Ga at 2.799, 1 Ga at 2.807", "bader_charge_e": 0.9, "gap_on_a_mesh_that_misses_the_band_edges_eV": 2.01}}, {"height_ang": 10.67, "segregation_energy_eV": {"r2SCAN": 0.235}, "r2SCAN": {"neighbours_ang": "1 Ga at 2.501, 3 Ga at 2.508, 1 P at 2.714, 2 P at 2.720, 2 P at 2.725, 1 P at 2.730", "bader_charge_e": 0.9, "gap_on_a_mesh_that_misses_the_band_edges_eV": 2.0}}, {"height_ang": 11.45, "role": "the reference", "stands_at_eV": 0.003, "r2SCAN": {"neighbours_ang": "3 P at 2.397, 1 P at 2.403, 3 Ga at 2.794, 3 Ga at 2.802", "bader_charge_e": 0.9, "gap_on_a_mesh_that_misses_the_band_edges_eV": 2.01}}], "clean_fault_r2SCAN": {"energy_mJ_per_m2": 45.1, "expansion_along_the_normal_ang": 0.031, "volume_for_each_site_ang3": 20.44}, "perfect_crystal_r2SCAN": {"space_group": "F-43m (216)", "unstrained_cell_to_which_the_indices_refer": {"a_ang": 5.466, "b_ang": 5.466, "c_ang": 5.466, "alpha": 90.0, "beta": 90.0, "gamma": 90.0}, "bulk_modulus_at_fixed_shape_and_sites_GPa": 91, "unstrained_gap_on_its_own_denser_mesh_eV": 1.9}, "structures_r2SCAN": {"about": "The atoms are those nearest the guest, in Å from it, with z along the fault's normal.", "cell_ang": [[11.596, -6.695, 0.0], [0.0, 13.39, 0.0], [0.0, 0.0, 25.28]], "at_a_height_of_1.63_ang": ["Li 0.000 0.000 0.000", "P -1.939 -1.119 1.149", "P 0.009 2.252 1.149", "P 1.954 -1.118 1.149", "Ga -2.008 -1.160 -1.274", "Ga 0.011 2.332 -1.272", "Ga 2.025 -1.158 -1.272", "P -1.914 1.116 -2.013", "P 0.010 -2.217 -2.013", "Ga -1.954 1.138 1.968", "Ga 0.008 -2.260 1.969", "P 1.935 1.117 -2.014", "Ga 1.971 1.139 1.967"], "at_the_reference": ["Li 0.000 0.000 0.000", "P 1.958 -1.123 0.801", "P -1.958 -1.124 0.801", "P 0.000 0.006 -2.399", "P 0.000 2.265 0.801", "Ga -1.978 -1.135 -1.615", "Ga 0.000 -2.275 1.623", "Ga 1.978 -1.135 -1.615", "Ga 0.000 2.289 -1.615", "Ga -1.975 1.147 1.622", "Ga 1.977 1.148 1.621"]}, "run_times": ["r²SCAN relaxation of the perfect crystal, in VASP (2 atoms): 101 s on 16 vCPUs (AMD EPYC).", "r²SCAN relaxation of a fault, with single points of it and of the perfect crystal, in VASP, 2 runs (16 to 28 atoms): 379 to 705 s each on 32 vCPUs (AMD EPYC).", "a search of a guest's sites and forms on the learned potential PET-MAD (192 atoms): 116 s on 16 vCPUs (Intel Xeon).", "r²SCAN runs of the wide cell without a guest, in VASP, 2 runs (192 atoms): 1,022 to 2,044 s each on 32 vCPUs (AMD EPYC).", "r²SCAN relaxation and single point of a guest at one site, in VASP, 19 runs (193 atoms): 2,391 to 17,121 s each on 32 vCPUs (AMD EPYC, Intel Xeon).", "HSE06 single points on r²SCAN's structures, in VASP, 3 runs (193 atoms): 3,264 to 3,856 s each on 32 vCPUs (AMD EPYC).", "PBEsol search for the perfect crystal's volume, in VASP (2 atoms): 11 s on 16 vCPUs (AMD EPYC).", "PBEsol single points on r²SCAN's structures, in VASP, 3 runs (193 atoms): 315 to 407 s each on 32 vCPUs (AMD EPYC)."]}